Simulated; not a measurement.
{"property": "how strain changes a point defect's energies", "host": "monoclinic HfO2", "formula": "HfO2", "defect": "a vacancy of O paired with a vacancy of O", "symbol": "v_O–v_O", "method": "Plane-wave PAW DFT, in a supercell of 144 sites with one k-point away from Γ, Gaussian smearing of 0.01 eV and no symmetry, at 0 K and without vibrations, dispersion or spin–orbit coupling. Each charge starts from its own lowest site, structure and spin, which a search of many sites, rebonded shapes and random moves had found in r²SCAN and HSE06, without strain and with an older build. At the charge +2 the start is instead a lower state that another HSE06 run had found. HSE06 relaxed the atoms to 0.005 eV/Å without strain, and to 0.01 at each strain of the series. DD-r²SCAN and r²SCAN each moved the atoms again, without strain. Each method has its own lattice and elastic constants, and its cutoff's middle is 510 eV in HSE06, 570 eV in DD-r²SCAN and 570 eV in r²SCAN. DD-r²SCAN is a dielectric-dependent global hybrid on r²SCAN, whose 22.0% of exact exchange is the inverse of r²SCAN's optical permittivity. Each relaxed cell was searched for lower electronic states, with an open shell's net spin held. A strained one starts from the unstrained structure and magnetic order, so another form may come lower under strain. Dipoles come from the stress less the perfect supercell's, averaged over the defect's own symmetry. Charged formation energies have Kumagai and Oba's correction, with r²SCAN's static permittivity and its slope in the strain. Their dipoles take the band edge's own slope, in place of the program's estimated offset.", "known_error": "Against measurements, and as a share of their mean size, HSE06 missed the volumes of 12 dopants in Si, Ge, GaAs and diamond by 20% on average, the pressure shifts of 16 levels in Si, Ge, GaAs and InP by 19%, and the traceless dipoles of 6 defects in Si and diamond by 26%, with every clear sign right. Most of those levels' shifts are largely the band's own. No other host was checked, and so no oxide or nitride.", "definitions": "Strain and stress are positive in tension. The conventional cell's a lies along x and its b in the plane of x and y, and tensors are listed as xx, yy, zz, yz, xz and xy. The elastic dipole is minus the formation energy's slope in the strain, with the atoms' chemical potentials fixed. The relaxation volume is that energy's slope in the pressure, where 1 Å³ is 6.24 meV/GPa. It's the crystal's change of volume at a fixed number of sites. An atom's listed neighbours are only its nearest, and may leave out bonds that are over about a tenth longer. So these volumes and the series leave out the new site that a vacancy's atom may take elsewhere, which its formation volume and enthalpy would include. A charged defect's values depend on where its electrons go, and have the Fermi level tied to the valence band's top unless they name the conduction band. Where a strain splits either edge, dipoles and slopes take its mean, while the series takes the highest valence state and the lowest conduction one. Under biaxial strain the crystal is a film on the named plane with a free face, and under uniaxial stress a bar along the named direction with free sides, both by linear elasticity. The values hold only for the printed form and its copies under the host's symmetry. Any form on an unlike site or along an unlike bond wasn't strained, though it can lie close in energy and have slopes of the other sign.", "notes": ["At the charge +4: In the search this pair lay above its separated parts at every Fermi level, so it isn't bound, and would last only while they can't move.", "At the charge +3: In the search this pair lay above its separated parts at every Fermi level, so it isn't bound, and would last only while they can't move.", "At the charge +2: In the search this pair lay above its separated parts at every Fermi level, so it isn't bound, and would last only while they can't move.", "By the search and further runs it can also take the charge -3 and -2, at which it wasn't strained.", "All the methods share a supercell and k-point that needn't have the host's symmetry. Where an unpaired electron has nearly equal orbitals to choose from, that can pick one or turn the dipole.", "In HSE06 the correction for the charge's images gives +3 Å³ of the relaxation volume of the charge +4, which is less sure for that."], "host_crystal": {"space_group": "P2_1/c", "a_b_c_Å": {"HSE06": [5.127, 5.174, 5.302], "DD-r²SCAN": [5.102, 5.164, 5.274], "r²SCAN": [5.113, 5.182, 5.295]}, "β_in_HSE06_degrees": 99.6, "volume_per_atom_Å3": {"HSE06": 11.56, "DD-r²SCAN": 11.42, "r²SCAN": 11.53}, "bulk_modulus_GPa": {"HSE06": 209, "DD-r²SCAN": 202, "r²SCAN": 195}, "elastic_constants_in_HSE06_GPa": {"C11": 358, "C12": 180, "C13": 107, "C15": 45, "C22": 421, "C23": 174, "C25": -9, "C33": 305, "C35": 2, "C44": 97, "C46": -11, "C55": 101, "C66": 141}, "band_gap_eV": {"HSE06": 5.72, "DD-r²SCAN": 6.59, "r²SCAN": 4.59}, "gap_under_pressure_meV_per_GPa": {"HSE06": 0.4, "DD-r²SCAN": 7.8, "r²SCAN": 5.4}, "dipole_to_add_per_unit_charge_for_the_conduction_band_in_HSE06_eV": [0.9, 1.7, -2.1, 0.0, -2.7, 0.0]}, "states": [{"charge": 4, "net_spin_μB": 0, "structure_in_HSE06": {"point_group_within_0.1_Å": "1", "in_words": "One O lies between the sites, with 1 Hf at 2.00 Å and 2 Hf at 2.16 to 2.29 Å. A site of O, which in the perfect crystal has 4 neighbours at a mean 2.20 Å, is empty, with 4 Hf at 2.31 to 2.36 Å from its middle. A site of O, which in the perfect crystal has 4 neighbours at a mean 2.20 Å, is empty, with 4 Hf at 2.30 to 2.45 Å from its middle. A site of O, which in the perfect crystal has 3 neighbours at a mean 2.08 Å, is empty, with 3 Hf at 2.20 to 2.32 Å from its middle. The host's other largest moves are O by 0.38 Å and O by 0.36 Å.", "nearest_atoms_Å": ["O -0.18 -0.39 0.03", "Hf 0.80 0.21 -1.61", "Hf 0.17 -2.06 1.36", "O -2.37 1.25 -0.98", "O -0.75 3.90 -0.36", "Hf -2.06 0.57 0.92", "Hf 3.36 0.72 0.86", "Hf -1.59 -2.48 -1.95", "Hf 0.35 3.29 1.40", "Hf -1.63 2.89 -1.95"]}, "Bader_charges_and_volumes_in_HSE06": "O -1.41 e and 16.2 Å³; the perfect host's Hf +2.77 e and 9.8 Å³; the perfect host's O -1.39 e and 12.5 Å³", "elastic_dipole_eV": {"HSE06": [1.8, 10.1, 16.6, 8.3, 5.4, 3.5], "DD-r²SCAN": [-0.1, 10.6, 12.5, 8.3, 6.2, 3.7], "r²SCAN": [0.6, 10.4, 12.5, 7.9, 5.4, 3.5]}, "relaxation_volume_Å3": {"HSE06": 6.8, "DD-r²SCAN": 4.5, "r²SCAN": 5.1}, "relaxation_volume_with_the_Fermi_level_at_the_conduction_band_Å3": {"HSE06": 7.1, "DD-r²SCAN": 9.5, "r²SCAN": 8.5}, "slopes_of_the_formation_energy": {"meV_per_%_of_biaxial_strain": {"(0 0 1)": {"HSE06": 52, "DD-r²SCAN": 32, "r²SCAN": 26}}, "meV_per_%_of_strain_under_uniaxial_stress": {"[1 0 0]": {"HSE06": 68, "DD-r²SCAN": 83, "r²SCAN": 74}}}}, {"charge": 3, "net_spin_μB": 1, "structure_in_HSE06": {"point_group_within_0.04_Å": "1", "in_words": "A site of O, which in the perfect crystal has 3 neighbours at a mean 2.08 Å, is empty, with 3 Hf at 2.15 to 2.23 Å from its middle. A site of O, which in the perfect crystal has 3 neighbours at a mean 2.08 Å, is empty, with 3 Hf at 2.27 to 2.31 Å from its middle. The host's other largest moves are O by 0.38 Å. The largest moments, in μB, are 0.26 on Hf, 0.25 on Hf and 0.16 on Hf.", "nearest_atoms_Å": ["Hf 2.04 -1.54 -1.00", "O -2.17 0.00 0.50", "Hf -1.04 1.27 -0.69", "Hf -0.54 -1.14 -3.29", "Hf -1.51 -1.24 2.12", "Hf 1.71 1.59 1.63"]}, "elastic_dipole_eV": {"HSE06": [-5.1, 4.2, 5.2, 0.3, 3.7, 2.5], "DD-r²SCAN": [-6.4, 4.3, 2.8, 0.3, 4.2, 2.8], "r²SCAN": [-5.5, 4.4, 3.2, 0.2, 3.6, 2.5]}, "relaxation_volume_Å3": {"HSE06": 0.2, "DD-r²SCAN": -1.6, "r²SCAN": -1.0}, "relaxation_volume_with_the_Fermi_level_at_the_conduction_band_Å3": {"HSE06": 0.4, "DD-r²SCAN": 2.2, "r²SCAN": 1.6}, "slopes_of_the_formation_energy": {"meV_per_%_of_biaxial_strain": {"(0 0 1)": {"HSE06": 69, "DD-r²SCAN": 59, "r²SCAN": 53}}, "meV_per_%_of_strain_under_uniaxial_stress": {"[1 0 0]": {"HSE06": 91, "DD-r²SCAN": 104, "r²SCAN": 94}}}}, {"charge": 2, "net_spin_μB": 0, "structure_in_HSE06": {"point_group_within_0.1_Å": "1", "in_words": "A site of O, which in the perfect crystal has 3 neighbours at a mean 2.08 Å, is empty, with 3 Hf at 2.14 to 2.23 Å from its middle. A site of O, which in the perfect crystal has 3 neighbours at a mean 2.08 Å, is empty, with 3 Hf at 2.14 to 2.22 Å from its middle. The largest moments, in μB, are -0.22 on Hf, 0.22 on Hf, -0.17 on Hf and 0.15 on Hf.", "nearest_atoms_Å": ["Hf -1.45 -1.15 2.04", "Hf 1.59 1.53 1.58", "Hf 2.02 -1.53 -0.99", "Hf -1.04 1.21 -0.61", "Hf -0.55 -1.14 -3.29"]}, "elastic_dipole_eV": {"HSE06": [-6.6, -0.8, -0.2, 0.0, 2.4, 0.0], "DD-r²SCAN": [-7.4, -0.8, -1.4, 0.1, 2.6, 0.1], "r²SCAN": [-6.7, -0.6, -1.1, 0.0, 2.2, -0.1]}, "relaxation_volume_Å3": {"HSE06": -2.5, "DD-r²SCAN": -3.6, "r²SCAN": -3.2}, "relaxation_volume_with_the_Fermi_level_at_the_conduction_band_Å3": {"HSE06": -2.4, "DD-r²SCAN": -1.1, "r²SCAN": -1.5}, "slopes_of_the_formation_energy": {"meV_per_%_of_biaxial_strain": {"(0 0 1)": {"HSE06": 80, "DD-r²SCAN": 76, "r²SCAN": 69}}, "meV_per_%_of_strain_under_uniaxial_stress": {"[1 0 0]": {"HSE06": 74, "DD-r²SCAN": 83, "r²SCAN": 75}}}}, {"charge": 1, "net_spin_μB": 1, "structure_in_HSE06": {"point_group_within_0.04_Å": "1", "in_words": "A site of O, which in the perfect crystal has 4 neighbours at a mean 2.20 Å, is empty, with 4 Hf at 2.18 to 2.28 Å from its middle. A site of O, which in the perfect crystal has 3 neighbours at a mean 2.08 Å, is empty, with 3 Hf at 2.10 to 2.18 Å from its middle. The largest moments, in μB, are 0.24 on Hf, 0.22 on Hf and 0.16 on Hf.", "nearest_atoms_Å": ["Hf 0.04 1.33 -1.20", "Hf -2.97 -1.35 -0.75", "Hf 1.81 1.73 1.91", "Hf -0.41 -0.91 1.48", "Hf 2.24 -1.33 -0.74"]}, "elastic_dipole_eV": {"HSE06": [-3.7, -2.7, -3.0, 1.7, 1.7, 0.9], "DD-r²SCAN": [-4.1, -2.9, -3.7, 1.8, 1.7, 0.8], "r²SCAN": [-3.9, -2.8, -3.8, 1.7, 1.7, 0.9]}, "relaxation_volume_Å3": {"HSE06": -2.7, "DD-r²SCAN": -3.4, "r²SCAN": -3.4}, "relaxation_volume_with_the_Fermi_level_at_the_conduction_band_Å3": {"HSE06": -2.7, "DD-r²SCAN": -2.1, "r²SCAN": -2.5}, "slopes_of_the_formation_energy": {"meV_per_%_of_biaxial_strain": {"(0 0 1)": {"HSE06": 43, "DD-r²SCAN": 39, "r²SCAN": 36}}, "meV_per_%_of_strain_under_uniaxial_stress": {"[1 0 0]": {"HSE06": 31, "DD-r²SCAN": 35, "r²SCAN": 33}}}}, {"charge": 0, "net_spin_μB": 0, "structure_in_HSE06": {"point_group_within_0.1_Å": "-1", "in_words": "A site of O, which in the perfect crystal has 4 neighbours at a mean 2.20 Å, is empty, with 4 Hf at 2.14 to 2.26 Å from its middle. A second has the same distances.", "nearest_atoms_Å": ["Hf 0.88 2.80 1.53", "Hf -0.88 -2.80 -1.53", "Hf -1.33 0.24 1.09", "Hf 1.33 -0.24 -1.09", "Hf -0.91 2.37 -1.51", "Hf 0.90 -2.36 1.51"]}, "elastic_dipole_eV": {"HSE06": [-1.6, -2.0, -3.8, 1.4, -0.1, -0.5], "DD-r²SCAN": [-1.5, -2.1, -4.0, 1.3, -0.1, -0.4], "r²SCAN": [-1.5, -1.8, -4.3, 1.3, 0.0, -0.3]}, "relaxation_volume_Å3": {"HSE06": -2.1, "DD-r²SCAN": -2.3, "r²SCAN": -2.5}, "slopes_of_the_formation_energy": {"meV_per_%_of_biaxial_strain": {"(0 0 1)": {"HSE06": 0, "DD-r²SCAN": -3, "r²SCAN": -7}}, "meV_per_%_of_strain_under_uniaxial_stress": {"[1 0 0]": {"HSE06": 3, "DD-r²SCAN": 3, "r²SCAN": 4}}}}, {"charge": -1, "net_spin_μB": 1, "structure_in_HSE06": {"point_group_within_0.04_Å": "-1", "in_words": "A site of O, which in the perfect crystal has 4 neighbours at a mean 2.20 Å, is empty, with 4 Hf at 2.03 to 2.24 Å from its middle. A second has the same distances. The largest moments, in μB, are 0.28 on Hf and 0.28 on Hf.", "nearest_atoms_Å": ["Hf 0.83 0.18 1.42", "Hf -0.84 -0.18 -1.42", "Hf 1.32 2.31 -1.07", "Hf -1.33 -2.31 1.07", "Hf -1.35 2.79 1.09", "Hf 1.34 -2.79 -1.09"]}, "elastic_dipole_eV": {"HSE06": [1.4, -5.6, -6.5, 1.8, -2.2, -1.7], "DD-r²SCAN": [2.2, -6.2, -5.3, 1.8, -2.6, -1.6], "r²SCAN": [1.7, -5.7, -5.7, 1.8, -2.2, -1.7]}, "relaxation_volume_Å3": {"HSE06": -2.2, "DD-r²SCAN": -1.3, "r²SCAN": -1.7}, "relaxation_volume_with_the_Fermi_level_at_the_conduction_band_Å3": {"HSE06": -2.2, "DD-r²SCAN": -2.5, "r²SCAN": -2.6}, "slopes_of_the_formation_energy": {"meV_per_%_of_biaxial_strain": {"(0 0 1)": {"HSE06": -26, "DD-r²SCAN": -18, "r²SCAN": -21}}, "meV_per_%_of_strain_under_uniaxial_stress": {"[1 0 0]": {"HSE06": -54, "DD-r²SCAN": -63, "r²SCAN": -56}}}}], "levels": [{"transition": "(+4/+3)", "notes": ["These charges' lowest forms are different centres, on unlike sites, along unlike axes or with their parts exchanged. So this level and its shifts hold only if the defect can move from one to the other."], "above_the_valence_band_eV": {"HSE06": 3.16, "DD-r²SCAN": 3.49, "r²SCAN": 2.35}, "growth_of_its_distance_from_the_valence_band_meV_per_GPa": {"HSE06": -41, "DD-r²SCAN": -38, "r²SCAN": -38}, "growth_of_its_distance_from_the_conduction_band_meV_per_GPa": {"HSE06": 42, "DD-r²SCAN": 45, "r²SCAN": 43}}, {"transition": "(+3/+2)", "above_the_valence_band_eV": {"HSE06": 3.32, "DD-r²SCAN": 3.7, "r²SCAN": 2.53}, "growth_of_its_distance_from_the_valence_band_meV_per_GPa": {"HSE06": -17, "DD-r²SCAN": -13, "r²SCAN": -14}, "growth_of_its_distance_from_the_conduction_band_meV_per_GPa": {"HSE06": 17, "DD-r²SCAN": 20, "r²SCAN": 19}}, {"transition": "(+2/+1)", "notes": ["These charges' lowest forms are different centres, on unlike sites, along unlike axes or with their parts exchanged. So this level and its shifts hold only if the defect can move from one to the other."], "above_the_valence_band_eV": {"HSE06": 3.77, "DD-r²SCAN": 4.29, "r²SCAN": 3.04}, "growth_of_its_distance_from_the_valence_band_meV_per_GPa": {"HSE06": -1, "DD-r²SCAN": 2, "r²SCAN": -1}, "growth_of_its_distance_from_the_conduction_band_meV_per_GPa": {"HSE06": 2, "DD-r²SCAN": 6, "r²SCAN": 7}}, {"transition": "(+1/0)", "notes": ["These charges' lowest forms are different centres, on unlike sites, along unlike axes or with their parts exchanged. So this level and its shifts hold only if the defect can move from one to the other."], "above_the_valence_band_eV": {"HSE06": 4.13, "DD-r²SCAN": 4.69, "r²SCAN": 3.4}, "growth_of_its_distance_from_the_valence_band_meV_per_GPa": {"HSE06": 4, "DD-r²SCAN": 7, "r²SCAN": 6}, "growth_of_its_distance_from_the_conduction_band_meV_per_GPa": {"HSE06": -4, "DD-r²SCAN": 1, "r²SCAN": -1}}, {"transition": "(0/-1)", "notes": ["These charges' lowest forms are different centres, on unlike sites, along unlike axes or with their parts exchanged. So this level and its shifts hold only if the defect can move from one to the other."], "above_the_valence_band_eV": {"HSE06": 4.91, "DD-r²SCAN": 5.38, "r²SCAN": 4.07}, "growth_of_its_distance_from_the_valence_band_meV_per_GPa": {"HSE06": -1, "DD-r²SCAN": 6, "r²SCAN": 5}, "growth_of_its_distance_from_the_conduction_band_meV_per_GPa": {"HSE06": 1, "DD-r²SCAN": 2, "r²SCAN": 1}}], "agreement_of_the_methods": "Each of the defect's volumes and slopes has 3 methods. Of the 28 that aren't close to zero, they differ on the sign of 2 (the volume of the charge +3 and the shift of (0/-1) from the valence band), and their range is a median 22% of the largest size. They differ on the order of the charges' volumes. With r²SCAN in a supercell of 288 sites with its own shape and k-point, the relaxation volume of the charge +4 is 4.7 Å³ against 5.1, which differs by 3% of the host's volume per atom. Its dipole's components change by up to 1.0 eV and its principal values by 1.3, of at most 21.4. With r²SCAN in a supercell of 288 sites with its own shape and k-point, the relaxation volume of the charge +3 is -1.2 Å³ against -1.0, which differs by 2% of the host's volume per atom. Its dipole's components change by up to 0.4 eV and its principal values by 0.3, of at most 7.3. With r²SCAN in a supercell of 288 sites with its own shape and k-point, the relaxation volume of the charge +2 is -3.3 Å³ against -3.2, which differs by 0% of the host's volume per atom. Its dipole's components change by up to 0.1 eV and its principal values by 0.1, of at most 7.5. With r²SCAN in a supercell of 288 sites with its own shape and k-point, the relaxation volume of the charge +1 is -3.4 Å³ against -3.4, which differs by 0% of the host's volume per atom. Its dipole's components change by up to 0.1 eV and its principal values by 0.0, of at most 5.7. With r²SCAN in a supercell of 288 sites with its own shape and k-point, the relaxation volume of the charge 0 is -2.4 Å³ against -2.5, which differs by 0% of the host's volume per atom. Its dipole's components change by up to 0.1 eV and its principal values by 0.0, of at most 4.9. With r²SCAN in a supercell of 288 sites with its own shape and k-point, the relaxation volume of the charge -1 is -1.7 Å³ against -1.7, which differs by 0% of the host's volume per atom. Its dipole's components change by up to 0.1 eV and its principal values by 0.1, of at most 7.5.", "series_in_HSE06": {"hydrostatic_pressure": {"volume_change_%": [-1.5, 0.0, 1.5], "pressure_GPa": [3.05, 0.0, -3.16], "band_gap_eV": [5.732, 5.718, 5.723], "charge_+4": {"change_in_formation_energy_meV": [106, 0, -179], "the_same_at_the_conduction_band_meV": [160, 0, -160], "mean_distance_from_an_empty_site_of_O_to_its_neighbours_less_any_that_has_left_its_site_Å": [2.312, 2.326, 2.34]}, "charge_+3": {"change_in_formation_energy_meV": [-17, 0, -34], "the_same_at_the_conduction_band_meV": [25, 0, -20], "mean_distance_from_an_empty_site_of_O_to_its_neighbours_Å": [2.229, 2.242, 2.257]}, "charge_+2": {"change_in_formation_energy_meV": [-60, 0, 28], "the_same_at_the_conduction_band_meV": [-32, 0, 37], "mean_distance_from_an_empty_site_of_O_to_its_neighbours_Å": [2.162, 2.175, 2.191]}, "charge_+1": {"change_in_formation_energy_meV": [-64, 0, 38], "the_same_at_the_conduction_band_meV": [-51, 0, 43], "mean_distance_from_an_empty_site_of_O_to_its_neighbours_Å": [2.168, 2.185, 2.204]}, "charge_0": {"change_in_formation_energy_meV": [-50, 0, 32], "mean_distance_from_an_empty_site_of_O_to_its_neighbours_Å": [2.178, 2.196, 2.215]}, "charge_-1": {"change_in_formation_energy_meV": [-39, 0, 43], "mean_distance_from_an_empty_site_of_O_to_its_neighbours_Å": [2.12, 2.137, 2.153]}, "(+4/+3)_between_different_centres_above_the_valence_band_eV": [3.042, 3.164, 3.309], "(+3/+2)_above_the_valence_band_eV": [3.276, 3.319, 3.381], "(+2/+1)_between_different_centres_above_the_valence_band_eV": [3.767, 3.772, 3.782], "(+1/0)_between_different_centres_above_the_valence_band_eV": [4.141, 4.126, 4.12], "(0/-1)_between_different_centres_above_the_valence_band_eV": [4.923, 4.912, 4.923]}, "biaxial_strain_on_(0 0 1)": {"strain_%": [-2.0, -1.0, 0.0, 1.0, 2.0], "stress_GPa": [-8.91, -4.41, 0.0, 4.24, 8.28], "volume_change_per_unit_strain": 1.08, "band_gap_eV": [5.882, 5.782, 5.718, 5.67, 5.63], "rise_of_the_valence_top_beyond_its_mean_slope_meV": [-37, -8, 0, -7, -28], "charge_+4": {"change_in_formation_energy_meV": [-373, -110, 0, -10, -127], "the_same_at_the_conduction_band_meV": [281, 145, 0, -203, -480], "mean_distance_from_an_empty_site_of_O_to_its_neighbours_less_any_that_has_left_its_site_Å": [2.307, 2.315, 2.326, 2.336, 2.347]}, "charge_+3": {"change_in_formation_energy_meV": [-304, -105, 0, 30, -4], "the_same_at_the_conduction_band_meV": [187, 86, 0, -115, -269], "mean_distance_from_an_empty_site_of_O_to_its_neighbours_Å": [2.211, 2.226, 2.242, 2.258, 2.274]}, "charge_+2": {"change_in_formation_energy_meV": [-279, -108, 0, 52, 61], "the_same_at_the_conduction_band_meV": [48, 20, 0, -44, -116], "mean_distance_from_an_empty_site_of_O_to_its_neighbours_Å": [2.142, 2.158, 2.175, 2.192, 2.208]}, "charge_+1": {"change_in_formation_energy_meV": [-174, -63, 0, 22, 8], "the_same_at_the_conduction_band_meV": [-10, 1, 0, -26, -80], "mean_distance_from_an_empty_site_of_O_to_its_neighbours_Å": [2.155, 2.17, 2.185, 2.2, 2.215]}, "charge_0": {"change_in_formation_energy_meV": [-71, -16, 0, -15, -59], "mean_distance_from_an_empty_site_of_O_to_its_neighbours_Å": [2.177, 2.186, 2.196, 2.207, 2.218]}, "charge_-1": {"change_in_formation_energy_meV": [36, 21, 0, -32, -76], "mean_distance_from_an_empty_site_of_O_to_its_neighbours_Å": [2.116, 2.126, 2.137, 2.147, 2.158]}, "(+4/+3)_between_different_centres_above_the_valence_band_eV": [3.233, 3.168, 3.164, 3.203, 3.287], "(+3/+2)_above_the_valence_band_eV": [3.343, 3.317, 3.319, 3.342, 3.384], "(+2/+1)_between_different_centres_above_the_valence_band_eV": [3.877, 3.816, 3.772, 3.741, 3.719], "(+1/0)_between_different_centres_above_the_valence_band_eV": [4.23, 4.173, 4.126, 4.089, 4.059], "(0/-1)_between_different_centres_above_the_valence_band_eV": [5.019, 4.95, 4.912, 4.895, 4.895]}, "uniaxial_stress_along_[1 0 0]": {"strain_%": [-1.0, 0.0, 1.0], "stress_GPa": [-2.48, 0.0, 2.59], "volume_change_per_unit_strain": 0.49, "band_gap_eV": [5.737, 5.718, 5.7], "charge_+4": {"change_in_formation_energy_meV": [-70, 0, 45], "the_same_at_the_conduction_band_meV": [5, 0, -29], "mean_distance_from_an_empty_site_of_O_to_its_neighbours_less_any_that_has_left_its_site_Å": [2.323, 2.326, 2.329]}, "charge_+3": {"change_in_formation_energy_meV": [-94, 0, 77], "the_same_at_the_conduction_band_meV": [-38, 0, 22], "mean_distance_from_an_empty_site_of_O_to_its_neighbours_Å": [2.238, 2.242, 2.247]}, "charge_+2": {"change_in_formation_energy_meV": [-76, 0, 66], "the_same_at_the_conduction_band_meV": [-39, 0, 29], "mean_distance_from_an_empty_site_of_O_to_its_neighbours_Å": [2.171, 2.175, 2.18]}, "charge_+1": {"change_in_formation_energy_meV": [-35, 0, 25], "the_same_at_the_conduction_band_meV": [-16, 0, 7], "mean_distance_from_an_empty_site_of_O_to_its_neighbours_Å": [2.181, 2.185, 2.189]}, "charge_0": {"change_in_formation_energy_meV": [-7, 0, 0], "mean_distance_from_an_empty_site_of_O_to_its_neighbours_Å": [2.192, 2.196, 2.201]}, "charge_-1": {"change_in_formation_energy_meV": [53, 0, -56], "mean_distance_from_an_empty_site_of_O_to_its_neighbours_Å": [2.133, 2.137, 2.141]}, "(+4/+3)_between_different_centres_above_the_valence_band_eV": [3.14, 3.164, 3.196], "(+3/+2)_above_the_valence_band_eV": [3.337, 3.319, 3.308], "(+2/+1)_between_different_centres_above_the_valence_band_eV": [3.813, 3.772, 3.731], "(+1/0)_between_different_centres_above_the_valence_band_eV": [4.154, 4.126, 4.101], "(0/-1)_between_different_centres_above_the_valence_band_eV": [4.972, 4.912, 4.856]}}, "run_times": ["HSE06 relaxation and search for lower states of the perfect supercell, in the DFT code (144 atoms): 42 s on one H200.", "HSE06 relaxation and search for lower states, in the DFT code, 3 runs (142 atoms): 42 to 69 s each on one H100.", "HSE06 relaxations and searches for lower states under strain of the perfect supercell, in the DFT code, 2 runs (144 atoms): 76 to 92 s each on one H200.", "HSE06 relaxations and searches for lower states under strain of the perfect supercell, in the DFT code (144 atoms): 138 s on one H100.", "HSE06 relaxations and searches for lower states under strain, in the DFT code, 3 runs (142 atoms): 230 to 270 s each on one H200.", "HSE06 relaxation and search for lower states, in the DFT code, 3 runs (142 atoms): 42 to 46 s each on one H200.", "HSE06 relaxations and searches for lower states under strain, in the DFT code, 3 runs (142 atoms): 251 to 302 s each on one H100.", "DD-r²SCAN relaxation and search for lower states of the perfect supercell, in the DFT code (144 atoms): 56 s on one H200.", "DD-r²SCAN relaxation and search for lower states, in the DFT code, 2 runs (142 atoms): 62 to 71 s each on one H200.", "DD-r²SCAN relaxation and search for lower states, in the DFT code, 4 runs (142 atoms): 61 to 102 s each on one H100.", "r²SCAN relaxation and search for lower states of the perfect supercell, in the DFT code (144 atoms): 178 s on 16 vCPUs (AMD EPYC).", "r²SCAN relaxation and search for lower states, in the DFT code, 6 runs (142 atoms): 121 to 717 s each on 16 vCPUs (AMD EPYC, Intel Xeon 6975P-C).", "r²SCAN relaxation and search for lower states of the perfect supercell, in the DFT code (288 atoms): 369 s on 32 vCPUs (AMD EPYC).", "r²SCAN relaxation and search for lower states, in the DFT code, 6 runs (286 atoms): 342 to 2,981 s each on 32 vCPUs (AMD EPYC, AMD EPYC 9755)."]}